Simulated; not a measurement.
{"material": "P6₃/mcm Ti₅Si₃(10-10) on P2₁/c Mg₃P₂O₈(011)", "family": "metals on semiconductors and insulators", "design": {"substrate": "Mg3P2O8", "film": "Ti5Si3", "fit": 1}, "method": "One abrupt interface between two stoichiometric slabs in vacuum, at 0 K, with the film strained to the substrate. Indices are on the axes of each space group's standard setting. Each crystal was relaxed beforehand in r²SCAN+rVV10 in VASP. The learned potential PET-MAD ranked its faces and endings, and with D3 chose the arrangement, and but for magnetic metals and some other magnets set the film's thinning and inner displacements and each slab's far face, which DFT holds as they are. r²SCAN+rVV10 in our DFT code (PAW, 480 eV, dipole correction) relaxed up to 6 Å on each side of the interface, and the same atoms of each slab alone, for up to three pairs of endings. The values are those of the pair with the highest work of separation less the cost of its two cuts, which is the potential's less what the bare slabs gain in DFT. Band edges are those of the unstrained bulk crystals in HSE06, plus any spin–orbit shift from r²SCAN in VASP, lined up by the atoms' potentials in each slab's middle, and followed to the interface along any field there.", "check_against_measurements": {"summary": "The barriers were compared with published measurements on 249 pairs, whatever face was measured and with a pair's two barriers related by its measured gap, and were 0.45 eV off for electrons and 0.53 for holes (root mean square), with the largest misses on wide gaps. Their differences between two substrates under one metal beat predicting none, though for electrons only narrowly without the gaps of over 5 eV, but those between two metals on one substrate didn't: they were 0.44 eV off against 0.38, though 70% of those measured at 0.2 eV or more had the right sign. The works were compared with those of 62 pairs, mostly from liquid drops on ceramics or glass and then raised by 28% (the median by which the solid metals' calculated surface energies exceed their liquids' measured surface tensions), and were 0.76 J/m² too high on average, most of all on nitrides, SiC and diamond, and their differences were worse than predicting none (1.04 against 0.54 J/m²). The dipole is unchecked. Where two metals' barriers were calculated to differ by 0.65 eV or more, the measured difference was typically a third of that, so a ranking of metals is the calculation's, and may not hold in real contacts. The 25 electron barriers that were calculated at 0.6 eV or less, with 1.5 eV or more for holes, were 0.5 eV too low on average. About a fifth of the library was added after this comparison: most of its magnets, ordered alloys and semimetals, every crystal of over 24 atoms, and those with Pr, Nd or a noble gas. Eleven electron barriers with those metals, seven of them Cr's, were then 0.77 eV off, or 0.43 without Cr on BN, which was 2.2 eV too low. Three more were stopped unfinished.", "properties": {"electron barrier": {"bar": "missed, with an error in a change of substrate of 0.63 eV, against a bar of 0.40 and 1.31 for predicting no change", "least_change_taken_as_resolved": "0.65 eV"}, "hole barrier": {"bar": "missed, with an error in a change of substrate of 0.80 eV, against a bar of 0.40 and 1.71 for predicting no change", "least_change_taken_as_resolved": "0.8 eV"}}, "failed": {"a barrier's change between two metals on one substrate": "an error of 0.44 eV, against a bar of 0.40 and 0.38 for predicting no change", "work of separation": "an error in a change of 1.04 J/m², against a bar of 0.45 and 0.54 for predicting no change"}}, "known_limit": "Against measurements of liquid metals on crystals with a gap, this method's works of separation did worse than predicting no change. They are those of ideal, clean faces, and can be many times the measured ones, above all on diamond, SiC and nitrides.", "warnings": ["Only those faces of Mg₃P₂O₈ that have small cells were tried, so it may have one of lower energy.", "Nothing tests how far the two crystals would react in time, or whether this interface could be grown. Other faces, endings or oxygen contents can give very different values."], "caution": "Some of these results are doubtful; see the notes after them.", "substrate": {"formula": "Mg3P2O8", "space_group": "P2_1/c", "lattice_lengths_A": [5.07, 8.137, 8.786], "face": "(011)", "cells_in_the_ending": 1, "outer_planes_before_relaxing": "O, MgO at 1.0 Å, P at 1.3 Å, O₂ at 1.8 Å", "on_the_relaxed_bare_face": "each element's outermost atom lies at a depth of 0.0 Å for O, 0.9 Å for Mg and 1.2 Å for P", "hse06_gap_eV": 7.24, "r2scan_rvv10_gap_without_spin_orbit_coupling_eV": 5.93, "spin_orbit_coupling_included": false, "bare_ionisation_energy_eV": 9.14, "bare_electron_affinity_eV": 1.9}, "film": {"formula": "Ti5Si3", "space_group": "P6_3/mcm", "lattice_lengths_A": [7.44, 7.44, 5.104], "face": "(10-10)", "cells_in_the_ending": 1, "outer_planes_before_relaxing": "Ti₂, Ti₂ at 0.5 Å, Si₂ at 0.9 Å, Si₂ at 2.3 Å", "on_the_relaxed_bare_face": "each element's outermost atom lies at a depth of 0.0 Å for Ti and 0.7 Å for Si", "note": "The lattice lengths are the unstrained crystal's, and the bare levels the strained film's.", "bare_work_function_eV": 3.74}, "fit": "3 cells of Ti₅Si₃(10-10) on 2 of Mg₃P₂O₈(011), with [0001] along [100], in 112.3 Å² and 304 atoms; the film is strained by +1.7% and −3.0% in the plane and +0.5% along its normal", "values": {"electron_barrier_eV": 1.82, "hole_barrier_eV": 5.42, "work_of_separation_J_per_m2": 1.19, "shortest_distance_across_A": 2.05, "interface_dipole_eV": 0.02}, "standard_errors": {}, "definitions": {"electron_barrier_eV": "The substrate's conduction edge less the Fermi level.", "hole_barrier_eV": "The Fermi level less the substrate's valence edge.", "work_of_separation_J_per_m2": "The energy to part the interface into two relaxed slabs, with the film still strained.", "shortest_distance_across_A": "The shortest distance between an atom of the substrate and one of the film.", "interface_dipole_eV": "How far joining raises the film's levels against the substrate's, from where a common vacuum level puts them."}, "search": ["the learned potential PET-MAD, with D3's dispersion, relaxed 30 placings of 3 pairs of endings, and has a work of separation of 1.13 J/m² for this one", "Mg₃P₂O₈ ends, before relaxing and in one cell of its face, in O, MgO at 1.0 Å, P at 1.3 Å, O₂ at 1.8 Å", "Ti₅Si₃ ends, before relaxing and in one cell of its face, in Ti₂, Ti₂ at 0.5 Å, Si₂ at 0.9 Å, Si₂ at 2.3 Å"], "other_endings": ["in the same DFT with Ti₅Si₃ ending in Ti₂Si₂, Ti₂ at 1.6 Å, Ti₂ at 2.1 Å, Si₂ at 2.5 Å, which ranks 0.50 J/m² behind: electron barrier 2.27 eV, hole barrier 4.97 eV, dipole −0.17 eV and work of separation 0.70 J/m², with a bare work function of 4.00 eV for Ti₅Si₃ and Ti–O nearest across (its joined cell's furthest atom, of Mg, moved 0.77 Å)", "in the same DFT with Ti₅Si₃ ending in Si₂, Ti₂ at 0.4 Å, Ti₂ at 0.9 Å, Ti₂Si₂ at 2.5 Å, which ranks 0.56 J/m² behind: electron barrier 2.68 eV, hole barrier 4.56 eV, dipole +0.08 eV and work of separation 0.58 J/m², with a bare work function of 4.66 eV for Ti₅Si₃ and Ti–O nearest across (its joined cell's furthest atom, of O, moved 0.55 Å)"], "bonding": "shortest distance across 2.05 Å (Ti–O, the film's atom first); contacts within 1.17 times their covalent radii and 0.7 Å of both atoms' shortest: Ti–O 8.0 per nm² at 2.05–2.47 Å, Si–Mg 0.9 per nm² at 2.71 Å, Ti–P 1.8 per nm² at 2.83–2.87 Å, Ti–Mg 4.5 per nm² at 2.86–3.46 Å", "structure": {"cell_A": [[5.07, 0.0, 0.0], [-1.041, 22.155, 0.0], [0.0, 0.0, 50.4]], "symbols": "O Mg O P O O Mg O O O O P Mg Mg P O O O O Mg O O O P O Mg Mg O P O O O Mg O O O O P Mg Mg P O O O O Mg O O O P O Mg Mg O P O O O Mg O O O O P Mg Mg P O O O O Mg O O O P O Mg Mg O P O O O Mg O O O O P Mg Mg P O O O O Mg O O P O Mg O O Mg O P O O Mg O O O O P Mg Mg P O O O O Mg O O O P O Mg Mg O P O O O Mg O O O O P Mg Mg P O O O O Mg O O O P O Mg Mg O P O O O Mg O O O O P Mg Mg P O O O O Mg O O O P O Mg Mg O P O O O Mg O O O O P Mg Mg P O O O O Mg O O P O Mg O Ti Ti Si Si Ti Ti Ti Ti Si Si Si Si Ti Ti Ti Ti Ti Ti Si Si Ti Ti Ti Ti Si Si Si Si Ti Ti Ti Ti Ti Ti Si Si Ti Ti Ti Ti Si Si Si Si Ti Ti Ti Ti Ti Ti Si Si Ti Ti Ti Ti Si Si Si Si Ti Ti Ti Ti Ti Ti Si Si Ti Ti Ti Ti Si Si Si Si Ti Ti Ti Ti Ti Ti Si Si Ti Ti Ti Ti Si Si Si Si Ti Ti Ti Ti", "substrate_atoms": 208, "positions_from_the_learned_potential_A": [[1.07, 3.24, 7.39], [4.54, 2.6, 8.32], [1.57, 5.57, 8.34], [1.59, 4.06, 8.57], [3.04, 3.65, 8.97], [4.35, 0.88, 9.13], [0.91, 6.88, 9.5], [0.62, 3.67, 9.74], [4.2, 6.22, 10.18], [-0.21, 8.54, 10.18], [2.36, 8.02, 10.22], [4.37, 0.79, 10.64], [4.02, 4.17, 10.74], [1.25, 9.69, 10.91], [3.75, 7.59, 10.71], [0.72, 0.41, 11.13], [2.83, 10.84, 11.19], [3.89, 2.12, 11.31], [2.43, 4.83, 11.87], [2.19, 1.36, 12.08], [3.72, 7.57, 12.25], [-0.02, 4.79, 12.54], [1.09, 9.29, 12.85], [1.41, 4.38, 12.93], [1.44, 2.86, 13.12], [3.58, 5.83, 13.3], [4.47, 8.62, 13.72], [2.08, 0.48, 13.91], [1.58, 10.04, 14.11], [1.91, 5.09, 14.22], [2.99, 9.63, 14.51], [4.35, 6.91, 14.74], [1.31, 1.98, 14.9], [0.55, 9.62, 15.17], [4.71, 1.15, 15.69], [0.16, 3.51, 15.79], [2.79, 2.85, 15.85], [4.37, 6.84, 16.27], [4.03, 10.2, 16.28], [1.75, 4.66, 16.28], [4.2, 2.49, 16.29], [0.72, 6.47, 16.71], [3.35, 5.81, 16.78], [3.87, 8.17, 16.87], [2.43, 10.78, 17.39], [2.19, 7.34, 17.66], [4.23, 2.41, 17.82], [-0.01, 10.77, 18.05], [1.6, 4.23, 18.35], [1.41, 10.36, 18.45], [1.43, 8.84, 18.65], [4.11, 0.71, 18.85], [-0.08, 3.51, 19.24], [2.08, 6.46, 19.44], [2.1, 4.94, 19.64], [1.91, 11.07, 19.74], [3.51, 4.53, 20.03], [4.87, 1.81, 20.26], [1.31, 7.96, 20.43], [1.07, 4.52, 20.7], [4.71, 7.13, 21.21], [0.16, 9.49, 21.31], [2.79, 8.83, 21.37], [4.9, 1.74, 21.8], [4.55, 5.1, 21.8], [1.75, 10.64, 21.8], [4.2, 8.46, 21.81], [1.24, 1.37, 22.23], [3.87, 0.71, 22.3], [4.39, 3.07, 22.39], [2.95, 5.68, 22.91], [2.72, 2.24, 23.18], [4.23, 8.39, 23.35], [0.51, 5.67, 23.58], [1.6, 10.21, 23.87], [1.93, 5.26, 23.97], [1.95, 3.74, 24.17], [4.11, 6.69, 24.37], [-0.11, 9.48, 24.76], [2.58, 1.36, 25.02], [2.04, 10.92, 25.16], [2.43, 5.99, 25.25], [3.44, 10.47, 25.56], [-0.26, 7.8, 25.9], [1.88, 2.94, 26.05], [0.97, 10.53, 26.19], [0.21, 2.2, 26.98], [0.7, 4.57, 26.94], [3.33, 3.87, 27.12], [-0.23, 7.8, 27.45], [-1.0, 22.04, 27.29], [2.27, 5.76, 27.2], [4.78, 3.56, 27.56], [1.2, 7.43, 27.91], [3.8, 6.78, 27.98], [4.35, 9.15, 28.03], [3.69, 0.54, 28.53], [2.69, 8.24, 29.06], [4.87, 3.54, 29.1], [1.21, 0.46, 28.86], [2.55, 0.01, 29.38], [2.01, 9.93, 29.87], [-0.07, 1.68, 29.69], [2.8, 0.59, 30.81], [0.55, 14.32, 7.39], [4.02, 13.68, 8.32], [1.05, 16.64, 8.34], [1.07, 15.14, 8.57], [2.51, 14.72, 8.97], [3.83, 11.95, 9.13], [0.39, 17.95, 9.5], [0.09, 14.75, 9.74], [3.68, 17.3, 10.18], [-0.74, 19.62, 10.18], [1.84, 19.09, 10.22], [3.85, 11.87, 10.64], [3.5, 15.25, 10.74], [0.73, 20.77, 10.91], [3.23, 18.67, 10.71], [0.2, 11.48, 11.13], [2.31, 21.92, 11.19], [3.36, 13.2, 11.31], [1.91, 15.9, 11.87], [1.67, 12.43, 12.08], [3.2, 18.64, 12.25], [-0.54, 15.87, 12.54], [0.57, 20.37, 12.85], [0.89, 15.46, 12.93], [0.92, 13.94, 13.12], [3.06, 16.9, 13.3], [3.95, 19.69, 13.72], [1.56, 11.56, 13.91], [1.06, 21.11, 14.11], [1.39, 16.17, 14.22], [2.47, 20.71, 14.51], [3.83, 17.99, 14.74], [0.79, 13.06, 14.9], [0.03, 20.7, 15.17], [4.19, 12.23, 15.69], [-0.36, 14.59, 15.79], [2.27, 13.93, 15.85], [3.85, 17.91, 16.27], [3.51, 21.28, 16.28], [1.23, 15.74, 16.28], [3.68, 13.56, 16.29], [0.2, 17.55, 16.71], [2.83, 16.89, 16.78], [3.35, 19.25, 16.87], [1.91, 21.86, 17.39], [1.67, 18.42, 17.66], [3.71, 13.49, 17.82], [-0.53, 21.85, 18.05], [1.08, 15.31, 18.35], [0.89, 21.44, 18.45], [0.91, 19.92, 18.65], [3.59, 11.79, 18.85], [-0.6, 14.59, 19.24], [1.56, 17.54, 19.44], [1.58, 16.01, 19.64], [1.39, 22.14, 19.74], [2.99, 15.61, 20.03], [4.35, 12.89, 20.26], [0.79, 19.03, 20.43], [0.55, 15.6, 20.7], [4.19, 18.2, 21.21], [-0.36, 20.57, 21.31], [2.27, 19.91, 21.37], [4.37, 12.81, 21.8], [4.03, 16.18, 21.8], [1.23, 21.72, 21.8], [3.68, 19.54, 21.81], [0.72, 12.45, 22.23], [3.35, 11.79, 22.3], [3.87, 14.15, 22.39], [2.43, 16.76, 22.91], [2.19, 13.32, 23.18], [3.71, 19.46, 23.35], [-0.01, 16.75, 23.58], [1.08, 21.29, 23.87], [1.41, 16.34, 23.97], [1.43, 14.82, 24.17], [3.59, 17.76, 24.37], [-0.57, 20.51, 24.77], [2.06, 12.44, 24.97], [1.59, 21.98, 25.16], [1.9, 17.1, 25.23], [3.02, 21.58, 25.55], [-0.69, 18.78, 25.9], [1.26, 13.92, 25.95], [0.59, 21.51, 26.23], [-0.36, 13.15, 26.92], [0.11, 15.51, 26.7], [2.74, 14.84, 26.86], [-0.72, 18.68, 27.44], [4.36, 11.12, 27.19], [1.71, 16.64, 27.12], [4.16, 14.55, 27.36], [0.67, 18.23, 27.96], [3.28, 17.65, 27.89], [3.87, 20.0, 28.05], [2.66, 11.66, 28.13], [2.23, 18.96, 29.05], [4.15, 14.72, 28.86], [1.15, 12.25, 30.16], [2.35, 11.4, 29.57], [1.55, 20.65, 29.64], [-0.12, 13.81, 30.26], [3.55, 12.01, 30.41], [2.69, 3.03, 42.87], [-0.6, 21.53, 42.87], [3.02, 0.42, 43.01], [0.12, 1.98, 43.01], [1.94, 20.6, 41.38], [0.16, 3.95, 41.38], [4.11, 1.2, 40.79], [1.57, 1.2, 40.89], [-0.62, 21.09, 40.43], [2.72, 3.46, 40.43], [1.86, 21.9, 39.06], [0.24, 2.65, 39.06], [3.24, 19.66, 38.65], [0.7, 19.66, 38.66], [0.38, 0.27, 38.14], [2.76, 2.12, 38.14], [1.92, 21.52, 36.55], [0.16, 3.03, 36.54], [2.68, 4.12, 36.51], [-0.59, 20.44, 36.51], [2.73, 2.15, 34.91], [0.32, 0.3, 34.95], [3.92, 4.93, 34.32], [1.4, 4.9, 34.33], [0.19, 2.68, 34.03], [1.81, 21.91, 34.07], [2.7, 3.5, 32.47], [-0.68, 21.14, 32.58], [4.06, 1.22, 32.37], [1.5, 1.25, 32.33], [0.15, 3.88, 31.67], [1.87, 20.71, 31.8], [2.0, 17.8, 42.87], [-0.25, 14.14, 42.87], [2.33, 15.19, 43.01], [-0.58, 16.75, 43.01], [2.29, 13.22, 41.38], [-0.53, 18.72, 41.38], [3.41, 15.97, 40.79], [0.88, 15.97, 40.89], [-0.27, 13.71, 40.43], [2.03, 18.23, 40.43], [2.21, 14.52, 39.06], [-0.46, 17.42, 39.06], [3.59, 12.27, 38.65], [1.05, 12.27, 38.66], [-0.32, 15.04, 38.14], [2.07, 16.89, 38.14], [2.32, 14.15, 36.55], [-0.56, 17.79, 36.53], [1.96, 18.87, 36.51], [-0.2, 13.06, 36.56], [2.03, 16.92, 34.89], [-0.26, 15.06, 35.03], [3.21, 19.64, 34.34], [0.67, 19.61, 34.31], [-0.54, 17.36, 34.03], [2.3, 14.54, 34.05], [2.04, 18.24, 32.27], [-0.27, 13.75, 32.8], [3.42, 15.95, 32.15], [0.89, 15.98, 32.33], [-0.52, 18.7, 31.86], [2.31, 13.1, 31.89], [2.34, 10.41, 42.87], [0.1, 6.76, 42.87], [2.67, 7.81, 43.01], [-0.23, 9.36, 43.01], [2.63, 5.83, 41.38], [-0.19, 11.33, 41.38], [3.76, 8.58, 40.79], [1.22, 8.58, 40.89], [0.08, 6.32, 40.43], [2.37, 10.84, 40.43], [2.56, 7.13, 39.06], [-0.11, 10.03, 39.06], [3.93, 4.89, 38.65], [1.4, 4.89, 38.66], [0.03, 7.66, 38.14], [2.42, 9.51, 38.14], [2.63, 6.76, 36.52], [-0.17, 10.4, 36.55], [2.34, 11.48, 36.56], [0.11, 5.68, 36.51], [2.45, 9.45, 35.08], [0.03, 7.62, 34.89], [3.62, 12.25, 34.46], [1.08, 12.27, 34.45], [-0.05, 9.99, 34.04], [2.54, 7.17, 33.99], [2.42, 10.73, 32.85], [0.12, 6.32, 32.45], [3.81, 8.57, 32.28], [1.29, 8.63, 32.03], [-0.12, 11.34, 31.86], [2.64, 5.95, 31.77]], "relaxed_positions_A": [[1.07, 3.24, 7.39], [4.54, 2.6, 8.32], [1.57, 5.57, 8.34], [1.59, 4.06, 8.57], [3.04, 3.65, 8.97], [4.35, 0.88, 9.13], [0.91, 6.88, 9.5], [0.62, 3.67, 9.74], [4.2, 6.22, 10.18], [-0.21, 8.54, 10.18], [2.36, 8.02, 10.22], [4.37, 0.79, 10.64], [4.02, 4.17, 10.74], [1.25, 9.69, 10.91], [3.75, 7.59, 10.71], [0.72, 0.41, 11.13], [2.83, 10.84, 11.19], [3.89, 2.12, 11.31], [2.43, 4.83, 11.87], [2.19, 1.36, 12.08], [3.72, 7.57, 12.25], [-0.02, 4.79, 12.54], [1.09, 9.29, 12.85], [1.41, 4.38, 12.93], [1.44, 2.86, 13.12], [3.58, 5.83, 13.3], [4.47, 8.62, 13.72], [2.08, 0.48, 13.91], [1.58, 10.04, 14.11], [1.91, 5.09, 14.22], [2.99, 9.63, 14.51], [4.35, 6.91, 14.74], [1.31, 1.98, 14.9], [0.55, 9.62, 15.17], [4.71, 1.15, 15.69], [0.16, 3.51, 15.79], [2.79, 2.85, 15.85], [4.37, 6.84, 16.27], [4.03, 10.2, 16.28], [1.75, 4.66, 16.28], [4.2, 2.49, 16.29], [0.72, 6.47, 16.71], [3.35, 5.81, 16.78], [3.87, 8.17, 16.87], [2.43, 10.78, 17.39], [2.19, 7.34, 17.66], [4.23, 2.41, 17.82], [-0.01, 10.77, 18.05], [1.6, 4.23, 18.35], [1.41, 10.36, 18.45], [1.43, 8.84, 18.65], [4.11, 0.71, 18.85], [-0.08, 3.51, 19.24], [2.08, 6.46, 19.44], [2.1, 4.94, 19.64], [1.91, 11.07, 19.74], [3.51, 4.53, 20.03], [4.87, 1.81, 20.26], [1.31, 7.96, 20.43], [1.07, 4.52, 20.7], [4.71, 7.13, 21.21], [0.16, 9.49, 21.31], [2.79, 8.83, 21.37], [4.9, 1.74, 21.8], [4.55, 5.1, 21.8], [1.75, 10.64, 21.8], [4.2, 8.46, 21.81], [1.24, 1.37, 22.23], [3.87, 0.71, 22.3], [4.39, 3.07, 22.39], [2.95, 5.68, 22.91], [2.72, 2.24, 23.18], [4.23, 8.39, 23.35], [0.51, 5.67, 23.58], [1.6, 10.21, 23.87], [1.93, 5.26, 23.97], [1.95, 3.74, 24.17], [4.11, 6.69, 24.37], [-0.12, 9.47, 24.79], [2.59, 1.36, 24.99], [2.03, 10.92, 25.17], [2.42, 6.01, 25.23], [3.43, 10.46, 25.57], [-0.28, 7.79, 25.9], [1.84, 2.92, 26.01], [0.95, 10.53, 26.18], [0.15, 2.18, 26.84], [0.65, 4.55, 26.8], [3.28, 3.86, 27.03], [-0.28, 7.77, 27.45], [-0.99, 22.07, 27.31], [2.2, 5.74, 27.19], [4.74, 3.55, 27.44], [1.14, 7.41, 27.93], [3.74, 6.76, 27.96], [4.29, 9.13, 28.02], [3.73, 0.6, 28.56], [2.64, 8.23, 29.11], [4.86, 3.54, 28.96], [1.25, 0.54, 28.83], [2.57, 0.07, 29.38], [1.82, 9.94, 29.86], [-0.04, 1.76, 29.71], [2.78, 0.62, 30.84], [0.55, 14.32, 7.39], [4.02, 13.68, 8.32], [1.05, 16.64, 8.34], [1.07, 15.14, 8.57], [2.51, 14.72, 8.97], [3.83, 11.95, 9.13], [0.39, 17.95, 9.5], [0.09, 14.75, 9.74], [3.68, 17.3, 10.18], [-0.74, 19.62, 10.18], [1.84, 19.09, 10.22], [3.85, 11.87, 10.64], [3.5, 15.25, 10.74], [0.73, 20.77, 10.91], [3.23, 18.67, 10.71], [0.2, 11.48, 11.13], [2.31, 21.92, 11.19], [3.36, 13.2, 11.31], [1.91, 15.9, 11.87], [1.67, 12.43, 12.08], [3.2, 18.64, 12.25], [-0.54, 15.87, 12.54], [0.57, 20.37, 12.85], [0.89, 15.46, 12.93], [0.92, 13.94, 13.12], [3.06, 16.9, 13.3], [3.95, 19.69, 13.72], [1.56, 11.56, 13.91], [1.06, 21.11, 14.11], [1.39, 16.17, 14.22], [2.47, 20.71, 14.51], [3.83, 17.99, 14.74], [0.79, 13.06, 14.9], [0.03, 20.7, 15.17], [4.19, 12.23, 15.69], [-0.36, 14.59, 15.79], [2.27, 13.93, 15.85], [3.85, 17.91, 16.27], [3.51, 21.28, 16.28], [1.23, 15.74, 16.28], [3.68, 13.56, 16.29], [0.2, 17.55, 16.71], [2.83, 16.89, 16.78], [3.35, 19.25, 16.87], [1.91, 21.86, 17.39], [1.67, 18.42, 17.66], [3.71, 13.49, 17.82], [-0.53, 21.85, 18.05], [1.08, 15.31, 18.35], [0.89, 21.44, 18.45], [0.91, 19.92, 18.65], [3.59, 11.79, 18.85], [-0.6, 14.59, 19.24], [1.56, 17.54, 19.44], [1.58, 16.01, 19.64], [1.39, 22.14, 19.74], [2.99, 15.61, 20.03], [4.35, 12.89, 20.26], [0.79, 19.03, 20.43], [0.55, 15.6, 20.7], [4.19, 18.2, 21.21], [-0.36, 20.57, 21.31], [2.27, 19.91, 21.37], [4.37, 12.81, 21.8], [4.03, 16.18, 21.8], [1.23, 21.72, 21.8], [3.68, 19.54, 21.81], [0.72, 12.45, 22.23], [3.35, 11.79, 22.3], [3.87, 14.15, 22.39], [2.43, 16.76, 22.91], [2.19, 13.32, 23.18], [3.71, 19.46, 23.35], [-0.01, 16.75, 23.58], [1.08, 21.29, 23.87], [1.41, 16.34, 23.97], [1.43, 14.82, 24.17], [3.59, 17.76, 24.37], [-0.56, 20.5, 24.81], [2.06, 12.44, 24.96], [1.6, 21.99, 25.16], [1.9, 17.09, 25.24], [3.03, 21.59, 25.54], [-0.71, 18.79, 25.88], [1.29, 13.91, 25.98], [0.59, 21.52, 26.22], [-0.38, 13.09, 26.81], [0.15, 15.45, 26.82], [2.77, 14.82, 26.9], [-0.72, 18.7, 27.43], [4.34, 11.1, 27.24], [1.73, 16.64, 27.16], [4.18, 14.45, 27.4], [0.69, 18.28, 27.92], [3.29, 17.68, 27.91], [3.88, 20.04, 28.03], [2.61, 11.63, 28.16], [2.22, 18.96, 29.12], [4.18, 14.43, 28.9], [1.16, 12.34, 30.19], [2.28, 11.39, 29.61], [1.57, 20.72, 29.64], [0.45, 14.33, 30.22], [3.51, 11.84, 30.46], [2.72, 3.06, 42.96], [-0.56, 21.56, 42.96], [3.05, 0.45, 43.11], [0.15, 2.01, 43.11], [1.97, 20.63, 41.48], [0.19, 3.98, 41.48], [4.14, 1.23, 40.88], [1.6, 1.23, 40.98], [-0.59, 21.13, 40.53], [2.75, 3.49, 40.53], [1.9, 21.94, 39.15], [0.27, 2.68, 39.15], [3.27, 19.69, 38.75], [0.74, 19.69, 38.75], [0.41, 0.3, 38.23], [2.8, 2.16, 38.24], [1.93, 21.54, 36.62], [0.2, 3.08, 36.63], [2.73, 4.15, 36.6], [-0.58, 20.46, 36.58], [2.77, 2.18, 35.01], [0.36, 0.33, 35.03], [3.97, 4.99, 34.4], [1.43, 4.93, 34.45], [0.22, 2.7, 34.14], [1.85, 21.95, 34.13], [2.74, 3.54, 32.59], [-0.64, 21.18, 32.65], [4.09, 1.27, 32.4], [1.53, 1.3, 32.37], [0.21, 3.91, 31.86], [1.91, 20.82, 31.81], [2.03, 17.83, 42.96], [-0.21, 14.17, 42.96], [2.36, 15.22, 43.11], [-0.54, 16.78, 43.11], [2.32, 13.25, 41.48], [-0.5, 18.75, 41.48], [3.45, 16.0, 40.88], [0.91, 16.0, 40.98], [-0.24, 13.74, 40.53], [2.06, 18.26, 40.53], [2.25, 14.55, 39.15], [-0.42, 17.45, 39.15], [3.62, 12.31, 38.75], [1.08, 12.31, 38.75], [-0.28, 15.07, 38.23], [2.1, 16.93, 38.24], [2.34, 14.19, 36.62], [-0.51, 17.81, 36.63], [2.01, 18.89, 36.58], [-0.19, 13.09, 36.64], [2.07, 16.96, 34.92], [-0.23, 15.06, 35.07], [3.23, 19.66, 34.37], [0.7, 19.65, 34.39], [-0.5, 17.38, 34.14], [2.33, 14.56, 34.08], [2.1, 18.29, 32.01], [-0.18, 13.78, 32.8], [3.46, 15.99, 32.2], [0.94, 16.06, 32.44], [-0.46, 18.72, 31.99], [2.46, 13.1, 31.9], [2.38, 10.45, 42.96], [0.13, 6.79, 42.96], [2.71, 7.84, 43.11], [-0.2, 9.4, 43.11], [2.67, 5.86, 41.48], [-0.15, 11.37, 41.48], [3.79, 8.62, 40.88], [1.26, 8.62, 40.98], [0.11, 6.36, 40.53], [2.41, 10.87, 40.53], [2.59, 7.16, 39.15], [-0.07, 10.06, 39.15], [3.97, 4.92, 38.75], [1.43, 4.92, 38.75], [0.06, 7.69, 38.23], [2.45, 9.54, 38.24], [2.64, 6.8, 36.6], [-0.1, 10.43, 36.61], [2.4, 11.52, 36.64], [0.13, 5.72, 36.6], [2.51, 9.5, 35.13], [0.01, 7.68, 34.97], [3.66, 12.28, 34.48], [1.12, 12.31, 34.51], [0.02, 10.04, 34.06], [2.51, 7.22, 34.08], [2.4, 10.75, 32.91], [0.25, 6.4, 32.57], [3.82, 8.57, 32.34], [1.35, 8.7, 31.94], [-0.12, 11.4, 31.84], [2.74, 6.01, 31.85]], "largest_force_eV_per_A": 0.104}, "notes_on_the_results": {"warnings": ["The joined cell has rearranged, moving an atom of Mg in Mg₃P₂O₈ by 2.2 Å, and another search could end elsewhere.", "The crystals have begun to react or mix, and the values include that. These atoms have lost at least half of their shortest bonds to their own crystal, and are bonded to the other: 1 Mg of Mg₃P₂O₈ (from O to Si)."]}, "run_times": ["structure search with the learned potential PET-MAD and D3 (304 atoms): 845 s on 16 vCPUs (Intel Xeon).", "r²SCAN+rVV10 potentials and edges of a bulk crystal in our DFT code (26 atoms): 7 s on 16 vCPUs (AMD EPYC).", "HSE06 band edges of a bulk crystal in our DFT code (26 atoms): 28 s on 16 vCPUs (Intel Xeon).", "r²SCAN+rVV10 relaxation of a slab in our DFT code, 7 runs (96 to 304 atoms): 167 to 3,452 s each on 16 vCPUs (AMD EPYC, Intel Xeon).", "r²SCAN+rVV10 single point of a slab in our DFT code, 3 runs (304 atoms): 466 to 709 s each on 60 vCPUs (Intel Xeon).", "r²SCAN+rVV10 single point of a slab in our DFT code, 4 runs (96 to 208 atoms): 100 to 264 s each on 16 vCPUs (AMD EPYC, Intel Xeon)."]}